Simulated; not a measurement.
{"reaction": "SiHI2CH3 + HI → SiHI3 + CH4", "what": "Protolysis in the gas: the I of HI takes the place of CH3 on Si, and that leaves with its H.", "about": "One reaction of two uncharged molecules in the gas. The first is a precursor for atomic layer or chemical vapour deposition, a fragment of one or the product of its earlier exchanges, and the other a co-reactant, etchant, by-product or radical that it may meet. Such reactions run where doses overlap, and are only analogues of those on a surface. The reaction was listed by rule, so the same pair may react faster in another way, and its molecules may never have been made. Each is taken as a monomer, though some, such as BH3 and many of Al's, dimerise. Formulas show which atoms are joined, and no multiple bonds.", "method": {"program": "PySCF 2.15.1, in Gaussian basis sets with density fitting. Elements beyond Kr have scalar-relativistic core potentials, and lighter ones no relativity.", "search": "The learned potential OrbMol-v2 searched each molecule's shapes, conformers and spins. It sought the path from random guesses with the bonds half made, and by drawing the free molecules together, and followed each saddle down on both sides. Isomers of one complex are taken to interconvert freely.", "structures": "The lowest few forms of each molecule and the lowest path's saddles were relaxed in ωB97X-D3(BJ), in def2-TZVP with def2-SVP on C and H. So were that path's intermediates, and the reactants' complex and the deepest one where the potential binds them by over 34 kJ/mol, in one whole spin. That functional also gave the harmonic vibrations (by finite differences), the dipoles, the Mayer bond orders and the Hirshfeld charges, whose free atoms are spherical, spin-restricted Hartree–Fock ones.", "energies": "Single points on those structures in def2-TZVPD, with no counterpoise correction. ωB97M-V is the main method, and each molecule has the spin that is lowest in it. Open shells are unrestricted, and so is a singlet saddle, pair's complex or molecule with a partly filled d shell, where ωB97X-D3(BJ) finds that lower. Those states were tested for stability only in that functional, from which the others start. The d⁰ molecules of Cr, Ru and Os were tested too, unless a doubt says otherwise, but are taken as open shells only where all four functionals prefer that by 8 kJ/mol or more, since exact exchange favours it. Other singlet molecules are restricted and untested. r²SCAN has no exact exchange, and usually puts barriers too low. Spin–orbit coupling is left out, but for the levels of free O, OH and halogen atoms, which are from separate first-order PBE0 runs in our DFT code.", "CCSD(T)": "On restricted Hartree–Fock orbitals with a frozen core, in def2-TZVPP, plus MP2's change on going to def2-QZVPP. It isn't extrapolated to a complete basis. Transition metals' outer s and p shells, and the d shells of Ga to Br and In to I, are correlated in these valence bases with no counterpoise correction, which overbinds their saddles and complexes (by up to 26 kJ/mol, or 39%, in a few tests in MP2).", "thermal_terms": "Ideal gases at 1 bar, of rigid rotors with unscaled harmonic vibrations, each in one conformer. The entropy of modes under about 100 cm⁻¹ is damped by Grimme's formula. All the methods share these terms.", "rates": "Transition-state theory from the free reactants over each saddle, with Eckart's tunnelling. That is in series with their meeting, as hard spheres 5 Å across, and with the products' parting, by detailed balance with such a meeting (or for a single product, with its falling apart at kT/h). They're forward rates, in the limit of high pressure, with any complex in a steady state. An error of 10 kJ/mol changes one eightfold at 300 °C. The shared entropies' error can be tenfold too, and isn't in the spread."}, "known_errors": ["Against measurements on small molecules, ωB97M-V missed three of our five marks. Its reaction enthalpies are off by 7 kJ/mol on average (8%) in 27 cases with no transition metal, which passed, and by 20 (24%) in 14 with one, which missed. Its 16 rates of abstraction are off threefold on average, which passed. Its 12 other rates are off twentyfold, and their changes between like cases by 106%, which missed. The worst are its only two of transition metals: Ti(NMe2)4 with NH3 is ten million times too slow, for no known reason, and Fe(CO)4 with H2, which changes spin, 20,000 times too fast. Its 20 activation energies are off by 7 kJ/mol (42%), which missed. In that order CCSD(T), which lacks that Ti case, is off by 6%, 16%, elevenfold, eightfold and 21%. Four more cases have no calculated rate. Nearly all the rates are of silanes and germanes, and none is of Mo, W, Ru, Rh or Ir, nor of an exchange between centres, a silylation, an addition to an oxo or a transfer of O.", "In 47 random cases with a rate, most of them small, a separate search from other random starts gave one over ten times higher in 1 (2%), by 300,000 times, and over ten times lower in 2.", "DFT refines only the potential's lowest saddle for a stage, unless that fails. "], "molecules": {"SiHI2CH3": {"spin": "singlet", "reacting_bonds": ["Si–C 1.85 Å, order 1.16"], "charges_e": ["Si +0.27"], "dipole_D": 1.86, "symmetry_number": 1}, "HI": {"spin": "singlet", "reacting_bonds": ["H–I 1.61 Å, order 0.99"], "dipole_D": 0.51, "symmetry_number": 1}, "SiHI3": {"spin": "singlet", "reacting_bonds": ["Si–I 2.40 Å, order 1.21"], "charges_e": ["Si +0.20"], "dipole_D": 0.39, "symmetry_number": 3}, "CH4": {"spin": "singlet", "reacting_bonds": ["H–C 1.10 Å, order 1.00"], "dipole_D": 0.0, "symmetry_number": 12}}, "reaction_enthalpy_at_298_K_kJ_mol": {"ωB97M-V": -60.7, "PW6B95-D3(BJ)": -71.0, "PBE0-D3(BJ)": -67.3, "r²SCAN-D4": -66.2, "CCSD(T)": -64.5, "range": "10.3 kJ/mol, 16% of their mean size", "signs": "agree"}, "of_which_zero_point_kJ_mol": 8.4, "reaction_entropy_at_298_K_J_mol_K": -17.8, "ωB97M-V_reaction_free_energy_at_1_bar_kJ_mol": {"100 °C": -53.7, "200 °C": -51.2, "300 °C": -48.4, "400 °C": -45.4}, "paths": [{"whole_spin": "singlet", "tries": 192, "path": "The lowest found. A lower one may exist.", "stages": [{"saddle_between": "the reactants' complex and the products' complex, by descents in DFT", "imaginary_mode_cm-1": "384i", "enthalpy_over_the_free_reactants_at_298_K_kJ_mol": {"ωB97M-V": 189.9, "PW6B95-D3(BJ)": 175.6, "PBE0-D3(BJ)": 165.8, "r²SCAN-D4": 170.7, "CCSD(T)": 192.5, "range": "26.7 kJ/mol, 15% of their mean size", "signs": "agree"}, "of_which_zero_point_kJ_mol": 5.5, "entropy_at_298_K_J_mol_K": -149.2, "parting": ["Si–C 2.13 Å, order 0.61", "H–I 2.14 Å, order 0.32"], "forming": ["Si–I 2.93 Å, order 0.54", "H–C 1.23 Å, order 0.51"], "other_bonds_between_the_two": ["Si–H 1.78 Å, order 0.21"], "charge_on_the_first_reactants_atoms_e": 0.26, "structure_Å": "C 0.00 0.00 0.00; H -0.65 -0.84 -0.28; H -0.41 0.62 0.80; H 0.14 0.65 -0.89; Si 1.24 -1.10 1.34; H 1.67 -2.39 0.81; I 2.32 0.29 2.95; I -0.74 -1.85 2.63; I 3.30 -0.34 -0.58; H 1.21 -0.13 -0.15"}]}], "rates": {"°C": [100, 200, 300, 400], "log10_rate_constant_cm3_per_molecule_and_s": {"ωB97M-V": [-40.8, -35.1, -31.3, -28.6], "PW6B95-D3(BJ)": [-38.8, -33.5, -30.0, -27.5], "PBE0-D3(BJ)": [-37.4, -32.4, -29.1, -26.8], "r²SCAN-D4": [-38.1, -32.9, -29.6, -27.2], "CCSD(T)": [-41.2, -35.3, -31.5, -28.8], "range": [3.8, 2.9, 2.4, 2.0]}, "ωB97M-V_log10_chance_per_collision": [-31.2, -25.5, -21.8, -19.1], "ωB97M-V_limited_at_300_°C_by": "a saddle", "ωB97M-V_tunnelling_factor_at_the_highest_saddle": [1.1, 1.1, 1.0, 1.0]}, "run_times": ["search over shapes, conformers and spins, with the learned potential OrbMol-v2, 4 runs (2 to 8 atoms): 7 to 16 s each on 4 vCPUs (AMD EPYC, Intel Xeon).", "ωB97X-D3(BJ) relaxations and vibrations, and single points in four functionals, in PySCF, 2 runs (5 to 8 atoms): 191 to 223 s each on 8 vCPUs (AMD EPYC).", "ωB97X-D3(BJ) relaxations and vibrations, and single points in four functionals, in PySCF, 2 runs (2 to 5 atoms): 11 to 15 s each on 4 vCPUs (AMD EPYC).", "search for a reaction's path, with the learned potential OrbMol-v2, 2 runs (10 atoms): 144 to 294 s each on 16 vCPUs (AMD EPYC, Intel Xeon).", "ωB97X-D3(BJ) saddle search and vibrations, and single points in four functionals, in PySCF (10 atoms): 2,019 s on 8 vCPUs (AMD EPYC).", "CCSD(T) in a triple-zeta basis, and MP2 in that and a quadruple-zeta one, in PySCF (10 atoms): 1,642 s on 16 vCPUs (AMD EPYC).", "CCSD(T) in a triple-zeta basis, and MP2 in that and a quadruple-zeta one, in PySCF, 2 runs (5 to 8 atoms): 488 to 501 s each on 8 vCPUs (AMD EPYC).", "CCSD(T) in a triple-zeta basis, and MP2 in that and a quadruple-zeta one, in PySCF, 2 runs (2 to 5 atoms): 5 to 7 s each on 4 vCPUs (AMD EPYC)."]}